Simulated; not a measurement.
{"series": "Pairs of Si on a site of As with a defect on a site of As in zinc-blende GaAs, at the charge 0", "what_changes": "the partner", "about": "These values are gathered from the members' own records, and the series may have further members that aren't given here. A pair of members is compared in the methods that have both. The methods disagree on it if two put it in opposite orders, each by more than any stated margin, and it's otherwise too close to tell if one is within that margin. Signs are counted likewise. A percentage is null where the mean size is within the margin. Agreement between methods doesn't show that they're right.", "quantities": [{"quantity": "the relaxation volume, in Å³", "methods_and_checks": ["Plane-wave PAW DFT, from supercells' stresses, with each method on its own lattice. Against measurements, and as a share of their mean size, HSE06 missed the volumes of 12 dopants in Si, Ge, GaAs and diamond by 20% on average, the pressure shifts of 16 levels in Si, Ge, GaAs and InP by 19%, and the traceless dipoles of 6 defects in Si and diamond by 26%, with every clear sign right. Most of those levels' shifts are largely the band's own. No other host was checked, and so no oxide or nitride."], "members": [{"member": "Ga on a site of As", "HSE06": 7.7, "DD-r²SCAN": 5.2, "r²SCAN": 3.4}, {"member": "O on a site of As", "HSE06": -15.8, "DD-r²SCAN": -15.9, "r²SCAN": -16.0}, {"member": "S on a site of As", "HSE06": -3.8, "DD-r²SCAN": -3.7, "r²SCAN": -3.9}, {"member": "Se on a site of As", "HSE06": 2.3, "DD-r²SCAN": 2.3, "r²SCAN": 2.2}, {"member": "Si on a site of As", "HSE06": -1.5, "DD-r²SCAN": -1.7, "r²SCAN": -2.1}, {"member": "Te on a site of As", "HSE06": 11.8, "DD-r²SCAN": 11.9, "r²SCAN": 11.9}, {"member": "a vacancy of As", "HSE06": -9.1, "DD-r²SCAN": -9.4, "r²SCAN": -9.8}], "agreement": {"margin": 0.7, "all methods": {"on_each_member's_sign": {"agree": 7, "disagree": 0}, "on_each_pair's_order": {"agree": 21, "disagree": 0}}, "DD-r²SCAN against HSE06": {"on_each_member's_sign": {"agree": 7, "disagree": 0}, "on_each_pair's_order": {"agree": 21, "disagree": 0}, "mean_difference": -0.414, "mean_absolute_difference_as_percent_of_the_mean_size": 6.3, "mean_absolute_difference_in_changes_between_members_as_percent_of_their_mean_size": 7.2}, "r²SCAN against HSE06": {"on_each_member's_sign": {"agree": 7, "disagree": 0}, "on_each_pair's_order": {"agree": 21, "disagree": 0}, "mean_difference": -0.843, "mean_absolute_difference_as_percent_of_the_mean_size": 11.7, "mean_absolute_difference_in_changes_between_members_as_percent_of_their_mean_size": 12.2}}}]}